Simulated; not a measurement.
{"formula": "AgMnCrS4", "space_group": "Imma", "property": "Bader charges", "method": {"name": "r²SCAN, with Bader's analysis of the density", "program": "our DFT code", "known_error": "In our tests on over 100 crystals, our DFT code's and VASP's mean charges of an element differed by 0.01 e in the median, and by about 0.3 e at most, in perchlorates, where our DFT code's match a calculation with all the electrons."}, "notes": ["Sites are numbered by element in the order of the structure's list, and are given only where an element's atoms differ by 0.05 e or more.", "A Bader charge is not an oxidation state: in a salt it's usually smaller, and in an alloy it also counts how the atoms share the space.", "Our own script averages the atoms' charges, and gives any maximum of the density on a bond between two like atoms of a non-metal or metalloid to those atoms.", "Electrons between the atoms, as in an electride, count as an atom's unless the density has a maximum there.", "The remaining notes are on the crystal's structure and ground state.", "Without a U, r²SCAN can turn an insulating sulfide or selenide with moments into a metal, as r²SCAN did GaV₄S₈ in our tests, though most such metals had no gap in HSE06 either.", "r²SCAN can give a metal moments that are too large, or that the real one lacks, and can choose the wrong order."], "structure": {"cell": {"a": 7.204, "b": 7.177, "c": 10.096}, "sites": [["Ag", "4e", 0, 0.25, 0.6218], ["Mn", "4c", 0.25, 0.25, 0.25], ["Cr", "4a", 0, 0, 0], ["S", "8h", 0, 0.0302, 0.2381], ["S", "8i", 0.2209, 0.25, 0.0156]], "relaxed_in": "r²SCAN", "starting_structure": "a guess, made by putting other elements into another crystal's structure, and relaxing or resizing it with learned potentials"}, "values": {"mean_charges_e": {"Ag": 0.48, "Mn": 1.36, "Cr": 1.41, "S": -0.81}, "charges_of_unlike_sites_e": {"S1": -0.79, "S2": -0.84}, "mean_basin_volumes_Å3": {"Ag": 20.7, "Mn": 9.6, "Cr": 9.8, "S": 22.6}}, "ground_state": {"method": "r²SCAN", "program": "our DFT code", "energy_above_hull_meV_per_atom": 0, "magnetic_order": "ferromagnetic"}, "run_times": {"this_property": ["Our DFT code, r²SCAN single point with Bader charges (14 atoms, 384 k-points, spin-polarised): 42 s on 16 vCPUs (AMD EPYC)."]}}